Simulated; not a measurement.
{"series": "Adsorption of BCl3 on hydroxylated HfO₂", "what_changes": "its form and face", "about": "These values are gathered from the members' own records, and the series may have further members that aren't given here. A pair of members is compared in the methods that have both. The methods disagree on it if two put it in opposite orders, each by more than any stated margin, and it's otherwise too close to tell if one is within that margin. Signs are counted likewise. A percentage is null where the mean size is within the margin. Agreement between methods doesn't show that they're right.", "quantities": [{"quantity": "adsorption energy, in eV", "methods_and_checks": ["Plane-wave PAW DFT, with one adsorbate in a periodic slab's cell. A learned potential proposed the poses, r²SCAN+rVV10 relaxed the best, and the other functionals took its lowest structure, which they relaxed again on metals and left as it was elsewhere, so another form may be lower in them. Each value is for the lowest structure found in which the adsorbate stays whole, counted from the clean slab and the free adsorbate, and is negative for binding. A member that reacted in every start, or in effect in its lowest structure, is missing. Reactions weren't searched for and no barrier was calculated, so a member with no remark on a lower product may be only metastable too. Members can also differ in their cell, as each one's coverage shows, and unlike surfaces in their slab's thickness and in how fully they're ended."], "members": [{"member": "hydroxylated monoclinic HfO₂(-111), with 2.3 terminal OH and 2.3 bridging OH per nm²", "note": "0.8 per nm²; Cl bonded to the surface's Hf at 2.62 Å, hydrogen-bonded, with 1 O–H bond of the slab opened; its class is unchecked against measurements", "r²SCAN+rVV10": -2.38, "rev-vdW-DF2": -2.06, "RPBE-D3": -1.85, "HSE06-D3": -2.5, "ωB97M-V": -2.46}, {"member": "hydroxylated monoclinic HfO₂(001), with 7.6 bridging OH per nm²", "note": "0.9 per nm²; B bonded to the surface's O at 1.41 Å, hydrogen-bonded; its class is unchecked against measurements", "r²SCAN+rVV10": -2.03, "rev-vdW-DF2": -1.75, "RPBE-D3": -1.5, "HSE06-D3": -2.18, "ωB97M-V": -2.11}, {"member": "amorphous HfO₂ with 6.7 OH per nm²", "note": "0.8 per nm²; B bonded to the surface's O at 1.40 Å, hydrogen-bonded, with 1 O–H bond of the slab opened, reaching below the outermost atoms; its class is unchecked against measurements", "r²SCAN+rVV10": -2.25, "rev-vdW-DF2": -1.99, "RPBE-D3": -1.75, "HSE06-D3": -2.41, "ωB97M-V": -2.25}], "agreement": {"margin": 0.05, "all methods": {"on_each_member's_sign": {"agree": 3, "disagree": 0}, "on_each_pair's_order": {"agree": 3, "disagree": 0}}, "rev-vdW-DF2 against r²SCAN+rVV10": {"on_each_member's_sign": {"agree": 3, "disagree": 0}, "on_each_pair's_order": {"agree": 3, "disagree": 0}, "mean_difference": 0.287, "mean_absolute_difference_as_percent_of_the_mean_size": 12.9, "mean_absolute_difference_in_changes_between_members_as_percent_of_their_mean_size": 17.1}, "RPBE-D3 against r²SCAN+rVV10": {"on_each_member's_sign": {"agree": 3, "disagree": 0}, "on_each_pair's_order": {"agree": 3, "disagree": 0}, "mean_difference": 0.52, "mean_absolute_difference_as_percent_of_the_mean_size": 23.4, "mean_absolute_difference_in_changes_between_members_as_percent_of_their_mean_size": 8.6}, "HSE06-D3 against r²SCAN+rVV10": {"on_each_member's_sign": {"agree": 3, "disagree": 0}, "on_each_pair's_order": {"agree": 3, "disagree": 0}, "mean_difference": -0.143, "mean_absolute_difference_as_percent_of_the_mean_size": 6.5, "mean_absolute_difference_in_changes_between_members_as_percent_of_their_mean_size": 11.4}, "ωB97M-V against r²SCAN+rVV10": {"on_each_member's_sign": {"agree": 3, "disagree": 0}, "on_each_pair's_order": {"agree": 3, "disagree": 0}, "mean_difference": -0.0533, "mean_absolute_difference_as_percent_of_the_mean_size": 2.4, "mean_absolute_difference_in_changes_between_members_as_percent_of_their_mean_size": 22.9}}}]}